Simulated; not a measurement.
{"series": "Selective deposition: HfCpCl₃ [trichloro(cyclopentadienyl)hafnium] on a layer of each inhibitor on bare Cu(111)", "what_changes": "the inhibitor", "about": "These values are gathered from the members' own records, and the series may have further members that aren't given here. A pair of members is compared in the methods that have both. The methods disagree on it if two put it in opposite orders, each by more than any stated margin, and it's otherwise too close to tell if one is within that margin. Signs are counted likewise. A percentage is null where the mean size is within the margin. Agreement between methods doesn't show that they're right.", "quantities": [{"quantity": "the whole precursor's adsorption energy on the full layer, in eV", "methods_and_checks": ["Plane-wave PAW DFT on slabs in the DFT code. Learned potentials proposed the structures, r²SCAN+rVV10 converged them, and any other method is a single point on those. Energies have no zero-point terms. Each member has the fastest of its searched reactions, by transition-state theory at 250 °C and 10 Pa, so the sort can change along the series. A product can fall back until its by-product leaves, or until a further step uses it up, which is assumed to take a second. An H atom that splits off an arriving molecule on a metal is assumed not to return. The layer is one packing in a small periodic cell, on an ideal slab, and a missing molecule repeats in every cell. A real layer has a range of gaps, and boundaries and dirt, and can spread aside to make room. A co-reactant can also change it, as by hydrolysing a silane's remaining ligands. So these numbers don't say whether a real film grows. No barrier in a layer has been checked against a measurement. Forty cases on layers were searched again, from another seed and with twice the effort. In r²SCAN+rVV10, 76 bound states moved by 0.06 eV on average (5% of the binding), and three were lower by 0.2 to 0.9 eV. 126 reactions' tops moved by 0.15 eV (13% of their mean distance from the gas's level): 12 were lower by 0.2 to 1.3 eV, and 14 higher by 0.2 to 1.0. So the fastest rate at 250 °C moved over a hundredfold on 17 of 75 faces. Both searches share their potentials and their rules for sites, and can miss the same path. These are calculated steps on ideal slabs, and no forecast of whether or where a film grows, even where the methods agree. A rule that we built on such steps called 22 of 50 published cases of selective deposition rightly (44%), where always saying “no selectivity” gets 25."], "members": [{"member": "AcOH [acetic acid]", "r²SCAN+rVV10": -0.43, "rev-vdW-DF2": -0.37, "optB88-vdW": -0.55}, {"member": "Hacac [acetylacetone (enol)]", "note": "It binds more strongly beyond a barrier to its entry.", "r²SCAN+rVV10": -0.93, "rev-vdW-DF2": -0.56, "optB88-vdW": -0.81}]}, {"quantity": "the energy of the fastest reaction's top on the full layer, from the reactants, in eV"}, {"quantity": "the whole precursor's adsorption energy on the layer with one molecule missing, in eV", "methods_and_checks": ["Plane-wave PAW DFT on slabs in the DFT code. Learned potentials proposed the structures, r²SCAN+rVV10 converged them, and any other method is a single point on those. Energies have no zero-point terms. Each member has the fastest of its searched reactions, by transition-state theory at 250 °C and 10 Pa, so the sort can change along the series. A product can fall back until its by-product leaves, or until a further step uses it up, which is assumed to take a second. An H atom that splits off an arriving molecule on a metal is assumed not to return. The layer is one packing in a small periodic cell, on an ideal slab, and a missing molecule repeats in every cell. A real layer has a range of gaps, and boundaries and dirt, and can spread aside to make room. A co-reactant can also change it, as by hydrolysing a silane's remaining ligands. So these numbers don't say whether a real film grows. No barrier in a layer has been checked against a measurement. Forty cases on layers were searched again, from another seed and with twice the effort. In r²SCAN+rVV10, 76 bound states moved by 0.06 eV on average (5% of the binding), and three were lower by 0.2 to 0.9 eV. 126 reactions' tops moved by 0.15 eV (13% of their mean distance from the gas's level): 12 were lower by 0.2 to 1.3 eV, and 14 higher by 0.2 to 1.0. So the fastest rate at 250 °C moved over a hundredfold on 17 of 75 faces. Both searches share their potentials and their rules for sites, and can miss the same path. These are calculated steps on ideal slabs, and no forecast of whether or where a film grows, even where the methods agree. A rule that we built on such steps called 22 of 50 published cases of selective deposition rightly (44%), where always saying “no selectivity” gets 25."], "members": [{"member": "AcOH [acetic acid]", "r²SCAN+rVV10": -0.5, "rev-vdW-DF2": -0.39, "optB88-vdW": -0.63}, {"member": "Hacac [acetylacetone (enol)]", "r²SCAN+rVV10": -1.12, "rev-vdW-DF2": -0.67, "optB88-vdW": -0.87}]}, {"quantity": "the energy of the fastest reaction's top on the layer with one molecule missing, from the reactants, in eV"}]}